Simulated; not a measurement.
{"material": "Fm-3m HfC(100) on P4₂/m PdS(001)", "family": "metals on semiconductors and insulators", "design": {"substrate": "PdS", "film": "HfC", "fit": 1}, "method": "One abrupt interface between two stoichiometric slabs in vacuum, at 0 K, with the film strained to the substrate. Indices are on the axes of each space group's standard setting. Each crystal was relaxed beforehand in r²SCAN+rVV10 in VASP. The learned potential PET-MAD ranked its faces and endings, and with D3 chose the arrangement, and but for magnetic metals and some other magnets set the film's thinning and inner displacements and each slab's far face, which DFT holds as they are. r²SCAN+rVV10 in our DFT code (PAW, 480 eV, dipole correction) relaxed up to 6 Å on each side of the interface, and the same atoms of each slab alone, for up to three pairs of endings. The values are those of the pair with the highest work of separation less the cost of its two cuts, which is the potential's less what the bare slabs gain in DFT. Band edges are those of the unstrained bulk crystals in HSE06, plus any spin–orbit shift from r²SCAN in VASP, lined up by the atoms' potentials in each slab's middle, and followed to the interface along any field there.", "check_against_measurements": {"summary": "The barriers were compared with published measurements on 249 pairs, whatever face was measured and with a pair's two barriers related by its measured gap, and were 0.45 eV off for electrons and 0.53 for holes (root mean square), with the largest misses on wide gaps. Their differences between two substrates under one metal beat predicting none, though for electrons only narrowly without the gaps of over 5 eV, but those between two metals on one substrate didn't: they were 0.44 eV off against 0.38, though 70% of those measured at 0.2 eV or more had the right sign. The works were compared with those of 62 pairs, mostly from liquid drops on ceramics or glass and then raised by 28% (the median by which the solid metals' calculated surface energies exceed their liquids' measured surface tensions), and were 0.76 J/m² too high on average, most of all on nitrides, SiC and diamond, and their differences were worse than predicting none (1.04 against 0.54 J/m²). The dipole is unchecked. Where two metals' barriers were calculated to differ by 0.65 eV or more, the measured difference was typically a third of that, so a ranking of metals is the calculation's, and may not hold in real contacts. The 25 electron barriers that were calculated at 0.6 eV or less, with 1.5 eV or more for holes, were 0.5 eV too low on average. About a fifth of the library was added after this comparison: most of its magnets, ordered alloys and semimetals, every crystal of over 24 atoms, and those with Pr, Nd or a noble gas. Eleven electron barriers with those metals, seven of them Cr's, were then 0.77 eV off, or 0.43 without Cr on BN, which was 2.2 eV too low. Three more were stopped unfinished.", "properties": {"electron barrier": {"bar": "missed, with an error in a change of substrate of 0.63 eV, against a bar of 0.40 and 1.31 for predicting no change", "least_change_taken_as_resolved": "0.65 eV"}, "hole barrier": {"bar": "missed, with an error in a change of substrate of 0.80 eV, against a bar of 0.40 and 1.71 for predicting no change", "least_change_taken_as_resolved": "0.8 eV"}}, "failed": {"a barrier's change between two metals on one substrate": "an error of 0.44 eV, against a bar of 0.40 and 0.38 for predicting no change", "work of separation": "an error in a change of 1.04 J/m², against a bar of 0.45 and 0.54 for predicting no change"}}, "warnings": ["Nothing tests how far the two crystals would react in time, or whether this interface could be grown. Other faces, endings or oxygen contents can give very different values."], "caution": "Some of these results are doubtful; see the notes after them.", "substrate": {"formula": "PdS", "space_group": "P4_2/m", "lattice_lengths_A": [6.448, 6.448, 6.615], "face": "(001)", "cells_in_the_ending": 2, "outer_planes_before_relaxing": "Pd₃, Pd₂S₈ at 1.7 Å", "on_the_relaxed_bare_face": "each element's outermost atom lies at a depth of 0.0 Å for Pd and 0.3 Å for S", "hse06_gap_eV": 0.88, "r2scan_rvv10_gap_without_spin_orbit_coupling_eV": 0.17, "spin_orbit_coupling_included": true, "bare_ionisation_energy_eV": 6.24, "bare_electron_affinity_eV": 5.36}, "film": {"formula": "HfC", "space_group": "Fm-3m", "lattice_lengths_A": [4.632, 4.632, 4.632], "face": "(100)", "cells_in_the_ending": 1, "outer_planes_before_relaxing": "HfC, HfC at 2.3 Å", "on_the_relaxed_bare_face": "each element's outermost atom lies at a depth of 0.0 Å for C and 0.1 Å for Hf", "note": "The lattice lengths are the unstrained crystal's, and the bare levels the strained film's.", "bare_work_function_eV": 4.2}, "fit": "8 cells of HfC(100) on 2 of PdS(001), with [010] along [110], in 83.1 Å² and 192 atoms; the film is strained by −1.6% and −1.6% in the plane and +0.7% along its normal", "values": {"electron_barrier_eV": -0.16, "hole_barrier_eV": 1.04, "work_of_separation_J_per_m2": 1.96, "shortest_distance_across_A": 2.11, "interface_dipole_eV": -1.0}, "standard_errors": {"electron_barrier_eV": 0.2, "hole_barrier_eV": 0.2, "interface_dipole_eV": 0.2}, "definitions": {"electron_barrier_eV": "The substrate's conduction edge less the Fermi level.", "hole_barrier_eV": "The Fermi level less the substrate's valence edge.", "work_of_separation_J_per_m2": "The energy to part the interface into two relaxed slabs, with the film still strained.", "shortest_distance_across_A": "The shortest distance between an atom of the substrate and one of the film.", "interface_dipole_eV": "How far joining raises the film's levels against the substrate's, from where a common vacuum level puts them.", "standard_errors": "Rough allowances for tied endings, a field in a slab, charge in r²SCAN's bands or a semimetal's gap on the k-mesh. They aren't statistical, and leave out the method's own error."}, "search": ["the learned potential PET-MAD, with D3's dispersion, relaxed 32 placings, and has a work of separation of 2.17 J/m² for this one", "PdS(001) is made neutral by a partly filled outer plane, and ends, before relaxing and in 2 cells of its face, in Pd₃, Pd₂S₈ at 1.7 Å", "HfC ends, before relaxing and in one cell of its face, in HfC, HfC at 2.3 Å"], "other_endings": [], "bonding": "shortest distance across 2.11 Å (C–Pd, the film's atom first); contacts within 1.17 times their covalent radii and 0.7 Å of both atoms' shortest: C–Pd 6.0 per nm² at 2.11–2.14 Å, Hf–S 9.6 per nm² at 2.75–2.99 Å", "structure": {"cell_A": [[6.448, 6.448, 0.0], [-6.448, 6.448, 0.0], [0.0, 0.0, 46.08]], "symbols": "Pd Pd Pd S S S S Pd Pd S S S S Pd Pd Pd Pd Pd Pd S S S S Pd Pd S S S S Pd Pd Pd Pd Pd Pd S S S S Pd Pd S S S S Pd Pd Pd Pd Pd Pd S S S S Pd Pd S S S S Pd Pd Pd Pd Pd Pd S S S S Pd Pd S S S S Pd Pd Pd Pd Pd Pd S S S S Pd Pd S S S S Pd Pd Pd Pd Pd Pd S S S S Pd Pd S S S S Pd Pd Pd Hf C Hf C Hf C Hf C Hf C Hf C Hf C Hf C Hf C Hf C Hf C Hf C Hf C Hf C Hf C Hf C Hf C Hf C Hf C Hf C Hf C Hf C Hf C Hf C Hf C Hf C Hf C Hf C Hf C Hf C Hf C Hf C Hf C Hf C Hf C Hf C Hf C Hf C Hf C Hf C", "substrate_atoms": 112, "positions_from_the_learned_potential_A": [[3.25, 3.26, 7.04], [-2.42, 5.81, 6.68], [-3.04, 3.17, 7.09], [2.31, 5.37, 7.27], [-1.88, 7.77, 7.55], [-4.46, 5.19, 7.4], [4.33, 7.51, 7.37], [-0.01, 0.05, 7.5], [0.21, 6.35, 7.43], [1.32, 1.99, 7.65], [-1.2, 10.93, 7.65], [1.33, 8.43, 7.66], [-0.84, 4.19, 7.1], [0.03, 9.65, 9.18], [3.51, 4.94, 9.24], [-3.45, 8.02, 9.29], [0.0, 3.24, 9.09], [-3.1, 4.89, 9.27], [3.01, 7.95, 9.27], [-1.2, 10.89, 10.74], [1.19, 2.03, 10.72], [-1.25, 4.44, 10.67], [1.23, 8.42, 10.74], [-6.44, 6.45, 10.9], [-0.01, 6.42, 10.88], [-1.98, 7.68, 11.05], [1.99, 5.21, 11.01], [4.48, 7.67, 11.05], [-4.46, 5.21, 11.06], [3.22, 6.45, 12.54], [1.66, 3.43, 12.54], [-1.66, 9.47, 12.54], [-3.22, 6.45, 12.54], [1.66, 9.87, 12.54], [-1.66, 3.02, 12.54], [1.98, 5.2, 14.05], [-1.98, 7.69, 14.05], [-4.46, 5.2, 14.05], [4.46, 7.69, 14.05], [0.0, 0.0, 14.19], [0.0, 6.45, 14.19], [1.25, 1.98, 14.33], [-1.25, 10.91, 14.33], [1.25, 8.43, 14.33], [-1.25, 4.46, 14.33], [-0.0, 9.67, 15.85], [3.43, 4.79, 15.85], [-3.43, 8.11, 15.85], [0.0, 3.22, 15.85], [-3.02, 4.79, 15.85], [3.02, 8.11, 15.85], [-1.25, 10.91, 17.36], [1.25, 1.98, 17.36], [-1.25, 4.46, 17.36], [1.25, 8.43, 17.36], [0.0, 0.0, 17.5], [0.0, 6.45, 17.5], [-1.98, 7.69, 17.64], [1.98, 5.2, 17.64], [4.46, 7.69, 17.64], [-4.46, 5.2, 17.64], [3.22, 6.45, 19.16], [1.66, 3.43, 19.16], [-1.66, 9.47, 19.16], [-3.22, 6.45, 19.16], [1.66, 9.87, 19.16], [-1.66, 3.02, 19.16], [1.98, 5.2, 20.67], [-1.98, 7.69, 20.67], [-4.46, 5.2, 20.67], [4.46, 7.69, 20.67], [0.0, 0.0, 20.81], [0.0, 6.45, 20.81], [1.25, 1.98, 20.95], [-1.25, 10.91, 20.95], [1.25, 8.43, 20.95], [-1.25, 4.46, 20.95], [-0.0, 9.67, 22.46], [3.43, 4.79, 22.46], [-3.43, 8.11, 22.46], [0.0, 3.22, 22.46], [-3.02, 4.79, 22.46], [3.02, 8.11, 22.46], [-1.23, 10.92, 23.96], [1.24, 1.98, 23.95], [-1.24, 4.46, 23.95], [1.24, 8.43, 23.96], [-6.44, 6.45, 24.13], [-0.01, 6.44, 24.13], [-2.01, 7.65, 24.31], [1.99, 5.24, 24.28], [4.45, 7.65, 24.29], [-4.44, 5.25, 24.3], [3.22, 6.45, 25.86], [1.59, 3.43, 25.74], [-1.51, 9.45, 25.75], [-3.23, 6.45, 25.9], [1.51, 9.9, 25.74], [-1.6, 3.02, 25.74], [1.92, 5.14, 27.37], [-1.84, 7.81, 27.39], [-4.61, 5.09, 27.39], [4.52, 7.76, 27.37], [6.43, 6.45, 27.99], [0.02, 6.45, 27.99], [1.58, 1.68, 27.4], [-1.38, 11.07, 27.44], [1.37, 8.29, 27.44], [-1.58, 4.78, 27.4], [-3.19, 9.69, 28.1], [-0.0, 3.22, 28.12], [3.19, 9.66, 28.1], [1.61, 4.84, 39.32], [3.22, 3.22, 39.4], [3.22, 3.22, 37.04], [1.61, 4.83, 37.1], [1.61, 4.84, 34.75], [3.22, 3.22, 34.75], [3.23, 3.23, 32.44], [1.61, 4.84, 32.42], [1.65, 4.88, 30.11], [-3.22, 9.67, 30.19], [4.83, 8.06, 39.32], [6.44, 6.45, 39.4], [6.45, 6.45, 37.04], [4.83, 8.06, 37.1], [4.83, 8.06, 34.75], [6.44, 6.45, 34.75], [6.44, 6.45, 32.44], [4.83, 8.06, 32.42], [4.79, 8.02, 30.11], [6.44, 6.45, 30.16], [1.61, 1.61, 39.32], [-3.23, 6.45, 39.4], [-3.23, 6.45, 37.04], [1.61, 1.61, 37.1], [1.61, 1.61, 34.75], [-3.23, 6.45, 34.75], [-3.23, 6.45, 32.44], [1.61, 1.61, 32.43], [-4.83, 8.05, 30.12], [-3.23, 6.45, 30.17], [-1.62, 8.06, 39.32], [-0.0, 6.45, 39.4], [-0.0, 6.45, 37.04], [-1.62, 8.06, 37.1], [-1.61, 8.06, 34.75], [-0.0, 6.45, 34.75], [0.0, 6.45, 32.44], [-1.62, 8.05, 32.42], [-1.62, 8.05, 30.11], [-0.0, 6.44, 30.16], [4.83, 4.84, 39.32], [-0.0, 9.67, 39.4], [-0.0, 9.67, 37.04], [4.83, 4.83, 37.1], [4.83, 4.84, 34.75], [-0.0, 9.67, 34.75], [-0.0, 9.67, 32.44], [-1.61, 11.28, 32.43], [-1.59, 11.26, 30.07], [-0.01, 9.67, 30.18], [1.61, 11.28, 39.32], [3.22, 9.67, 39.4], [3.22, 9.67, 37.04], [1.61, 11.28, 37.1], [1.61, 11.28, 34.75], [3.22, 9.67, 34.75], [3.22, 9.67, 32.44], [1.61, 11.28, 32.42], [-4.84, 4.85, 30.11], [3.22, 9.67, 30.19], [-1.62, 4.84, 39.32], [-0.0, 3.22, 39.4], [-0.0, 3.22, 37.04], [-1.62, 4.83, 37.1], [-1.61, 4.84, 34.75], [-0.0, 3.22, 34.75], [-0.0, 3.23, 32.42], [-1.62, 4.83, 32.43], [-1.63, 4.85, 30.11], [-0.01, 3.22, 30.2], [1.61, 8.06, 39.32], [3.22, 6.45, 39.4], [3.22, 6.45, 37.04], [1.61, 8.06, 37.1], [1.61, 8.06, 34.75], [3.22, 6.45, 34.75], [3.22, 6.45, 32.44], [1.61, 8.06, 32.43], [1.58, 8.08, 30.07], [3.22, 6.45, 30.16]], "relaxed_positions_A": [[3.25, 3.26, 7.04], [-2.42, 5.81, 6.68], [-3.04, 3.17, 7.09], [2.31, 5.37, 7.27], [-1.88, 7.77, 7.55], [-4.46, 5.19, 7.4], [4.33, 7.51, 7.37], [-0.01, 0.05, 7.5], [0.21, 6.35, 7.43], [1.32, 1.99, 7.65], [-1.2, 10.93, 7.65], [1.33, 8.43, 7.66], [-0.84, 4.19, 7.1], [0.03, 9.65, 9.18], [3.51, 4.94, 9.24], [-3.45, 8.02, 9.29], [0.0, 3.24, 9.09], [-3.1, 4.89, 9.27], [3.01, 7.95, 9.27], [-1.2, 10.89, 10.74], [1.19, 2.03, 10.72], [-1.25, 4.44, 10.67], [1.23, 8.42, 10.74], [-6.44, 6.45, 10.9], [-0.01, 6.42, 10.88], [-1.98, 7.68, 11.05], [1.99, 5.21, 11.01], [4.48, 7.67, 11.05], [-4.46, 5.21, 11.06], [3.22, 6.45, 12.54], [1.66, 3.43, 12.54], [-1.66, 9.47, 12.54], [-3.22, 6.45, 12.54], [1.66, 9.87, 12.54], [-1.66, 3.02, 12.54], [1.98, 5.2, 14.05], [-1.98, 7.69, 14.05], [-4.46, 5.2, 14.05], [4.46, 7.69, 14.05], [0.0, 0.0, 14.19], [0.0, 6.45, 14.19], [1.25, 1.98, 14.33], [-1.25, 10.91, 14.33], [1.25, 8.43, 14.33], [-1.25, 4.46, 14.33], [0.0, 9.67, 15.85], [3.43, 4.79, 15.85], [-3.43, 8.11, 15.85], [0.0, 3.22, 15.85], [-3.02, 4.79, 15.85], [3.02, 8.11, 15.85], [-1.25, 10.91, 17.36], [1.25, 1.98, 17.36], [-1.25, 4.46, 17.36], [1.25, 8.43, 17.36], [0.0, 0.0, 17.5], [0.0, 6.45, 17.5], [-1.98, 7.69, 17.64], [1.98, 5.2, 17.64], [4.46, 7.69, 17.64], [-4.46, 5.2, 17.64], [3.22, 6.45, 19.16], [1.66, 3.43, 19.16], [-1.66, 9.47, 19.16], [-3.22, 6.45, 19.16], [1.66, 9.87, 19.16], [-1.66, 3.02, 19.16], [1.98, 5.2, 20.67], [-1.98, 7.69, 20.67], [-4.46, 5.2, 20.67], [4.46, 7.69, 20.67], [0.0, 0.0, 20.81], [0.0, 6.45, 20.81], [1.25, 1.98, 20.95], [-1.25, 10.91, 20.95], [1.25, 8.43, 20.95], [-1.25, 4.46, 20.95], [0.0, 9.67, 22.46], [3.43, 4.79, 22.46], [-3.43, 8.11, 22.46], [0.0, 3.22, 22.46], [-3.02, 4.79, 22.46], [3.02, 8.11, 22.46], [-1.24, 10.94, 23.93], [1.25, 1.99, 23.95], [-1.25, 4.46, 23.95], [1.24, 8.41, 23.93], [-6.45, 6.47, 24.09], [0.0, 6.43, 24.09], [-2.0, 7.64, 24.3], [2.01, 5.23, 24.33], [4.44, 7.66, 24.33], [-4.45, 5.26, 24.3], [3.22, 6.45, 26.02], [1.64, 3.37, 25.76], [-1.54, 9.5, 25.7], [-3.22, 6.45, 25.94], [1.54, 9.84, 25.69], [-1.64, 3.07, 25.76], [1.82, 5.05, 27.43], [-1.79, 7.86, 27.34], [-4.66, 5.04, 27.34], [4.63, 7.85, 27.43], [6.46, 6.34, 28.19], [-0.01, 6.55, 28.19], [1.6, 1.64, 27.4], [-1.57, 11.26, 27.22], [1.57, 8.09, 27.21], [-1.6, 4.81, 27.4], [-3.12, 9.67, 28.17], [-0.0, 3.22, 28.1], [3.12, 9.67, 28.17], [1.61, 4.84, 39.4], [3.22, 3.22, 39.49], [3.22, 3.22, 37.13], [1.61, 4.83, 37.19], [1.61, 4.84, 34.84], [3.22, 3.22, 34.84], [3.22, 3.22, 32.51], [1.61, 4.84, 32.52], [1.64, 4.86, 30.17], [-3.22, 9.67, 30.29], [4.83, 8.06, 39.4], [6.45, 6.45, 39.49], [6.45, 6.45, 37.13], [4.83, 8.06, 37.19], [4.83, 8.06, 34.84], [6.45, 6.45, 34.84], [6.45, 6.45, 32.51], [4.83, 8.06, 32.52], [4.81, 8.03, 30.17], [6.45, 6.44, 30.29], [1.61, 1.61, 39.4], [-3.23, 6.45, 39.49], [-3.22, 6.45, 37.13], [1.61, 1.61, 37.19], [1.61, 1.61, 34.84], [-3.22, 6.45, 34.84], [-3.22, 6.45, 32.51], [1.61, 1.61, 32.52], [-4.83, 8.05, 30.16], [-3.22, 6.45, 30.24], [-1.61, 8.06, 39.4], [-0.0, 6.45, 39.49], [-0.0, 6.45, 37.13], [-1.62, 8.06, 37.19], [-1.61, 8.06, 34.84], [-0.0, 6.45, 34.84], [-0.0, 6.44, 32.51], [-1.62, 8.06, 32.52], [-1.62, 8.06, 30.2], [0.0, 6.45, 30.29], [4.83, 4.84, 39.4], [-0.0, 9.67, 39.49], [-0.0, 9.67, 37.13], [4.83, 4.83, 37.19], [4.83, 4.84, 34.84], [-0.0, 9.67, 34.84], [-0.0, 9.67, 32.51], [-1.61, 11.28, 32.52], [-1.6, 11.27, 30.2], [-0.0, 9.67, 30.24], [1.61, 11.28, 39.4], [3.22, 9.67, 39.49], [3.22, 9.67, 37.13], [1.61, 11.28, 37.19], [1.61, 11.28, 34.84], [3.22, 9.67, 34.84], [3.23, 9.67, 32.51], [1.61, 11.29, 32.52], [-4.83, 4.84, 30.2], [3.22, 9.67, 30.29], [-1.61, 4.84, 39.4], [-0.0, 3.22, 39.49], [-0.0, 3.22, 37.13], [-1.62, 4.83, 37.19], [-1.61, 4.84, 34.84], [-0.0, 3.22, 34.84], [-0.0, 3.22, 32.49], [-1.61, 4.83, 32.52], [-1.62, 4.85, 30.16], [-0.0, 3.22, 30.25], [1.61, 8.06, 39.4], [3.22, 6.45, 39.49], [3.22, 6.45, 37.13], [1.61, 8.06, 37.19], [1.61, 8.06, 34.84], [3.22, 6.45, 34.84], [3.22, 6.45, 32.51], [1.61, 8.06, 32.52], [1.6, 8.07, 30.2], [3.22, 6.45, 30.24]], "largest_force_eV_per_A": 0.04}, "notes_on_the_results": {"known_limit": "Against measurements of liquid metals on crystals with a gap, this method's works of separation did worse than predicting no change. They are those of ideal, clean faces, and can be many times the measured ones, above all on diamond, SiC and nitrides. ", "warnings": ["Alone, the slab of PdS has states deep in its gap, as a face that isn't fully reconstructed does. Its bare levels, the dipole and the work may therefore be far from a real surface's, and so may the line-up where the crystals hardly bond.", "The Fermi level has reached r²SCAN's own conduction band, whose carriers hold it back, so the barriers are less sure. The edges are read just behind the relaxed atoms.", "A negative barrier's size isn't reliable, since the edges were corrected after the charge had settled, and the k-mesh misses the band's extremum. It means that there is little or no barrier, and that the other is about the gap.", "The joined cell has rearranged, moving an atom of Pd in PdS by 1.8 Å, and another search could end elsewhere.", "Alone, the slab of PdS has rearranged, moving an atom of Pd by 2.1 Å, much as in the joined cell. Its bare levels are that slab's, and the work is measured against it."]}, "run_times": ["structure search with the learned potential PET-MAD and D3 (192 atoms): 377 s on 16 vCPUs (AMD EPYC).", "r²SCAN+rVV10 potentials and edges of a bulk crystal in our DFT code (16 atoms): 8 s on 16 vCPUs (Intel Xeon).", "HSE06 band edges of a bulk crystal in our DFT code (16 atoms): 10 s on 16 vCPUs (AMD EPYC).", "r²SCAN+rVV10 relaxation of a slab in our DFT code, 3 runs (80 to 192 atoms): 31 to 1,268 s each on 16 vCPUs (AMD EPYC, Intel Xeon).", "r²SCAN+rVV10 single point of a slab in our DFT code (192 atoms): 544 s on 60 vCPUs (Intel Xeon).", "r²SCAN+rVV10 single point of a slab in our DFT code, 2 runs (80 to 112 atoms): 73 to 257 s each on 16 vCPUs (Intel Xeon)."]}